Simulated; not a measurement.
{"series": "The 180° wall on (010), with the tetragonal pattern reversed and the polar layers in register, which is locally Pbca, moving so that the threefold oxygens pass through the cations' plane, into the next tetrahedron along c, with Y in place of a cation paired with a vacancy of O, with a charge of +1, at (0, 0, 0) and (0.25, −0.25, −0.25) of the non-polar parent's cell, in a supercell of 168 sites", "what_changes": "the crystal", "about": "These values are gathered from the members' own records, and the series may have further members that aren't given here. A pair of members is compared in the methods that have both. The methods disagree on it if two put it in opposite orders, each by more than any stated margin, and it's otherwise too close to tell if one is within that margin. Signs are counted likewise. A percentage is null where the mean size is within the margin. Agreement between methods doesn't show that they're right.", "quantities": [{"quantity": "the defect's binding energy to the wall, in eV", "methods_and_checks": ["Plane-wave PAW DFT at 0 K in the DFT code. The structures are r²SCAN+rVV10's, and the other methods are single points on those, scaled to their own lattices. No measured binding energy was found. In cells of 1.5 to 2.25 times the area, those of 54 cases in wurtzites changed on average by 7% of their mean size (one more took another form), three in PbTiO₃ by 27% and nine in HfO₂ by 23%."], "members": [{"member": "HfO₂", "note": "Deep in B the defect shifted 1 of the rows beside it by over a third of a reversal. In 2 of the 6 relaxed structures, which are marked below, a host atom lies over 1 Å from its place in the clean cell, so the defect has changed its form there. Any value that rests on them includes that change, which in so narrow a cell can take in a whole layer of oxygen. Such a layer can be half reversed, so the wall's stated distances are then only nominal, a lower form at one place may have been refused as another's, and one step's barrier isn't like for like with other defects'.", "r²SCAN+rVV10": -0.056, "r²SCAN": -0.057, "PBEsol": -0.053, "LDA": -0.052, "HSE06": -0.058}, {"member": "Hf₀.₅Zr₀.₅O₂ (ordered, in planes that alternate along c)", "note": "Deep in B the defect shifted 1 of the rows beside it by over a third of a reversal. In 1 of the 9 states, which are marked below, the vacancy's layer has mostly reversed by the other route, which amounts to a hop with the wall a step from where it's said to be. Their energies include that hop, so no binding, barrier or difference between the domains is given that would rest on them. In 3 of the 6 relaxed structures, which are marked below, a host atom lies over 1 Å from its place in the clean cell, so the defect has changed its form there. Any value that rests on them includes that change, which in so narrow a cell can take in a whole layer of oxygen. Such a layer can be half reversed, so the wall's stated distances are then only nominal, a lower form at one place may have been refused as another's, and one step's barrier isn't like for like with other defects'. Deep in B the search also found a form that is 0.23 eV lower in r²SCAN+rVV10. It isn't counted, since an atom had hopped or too much of the host had moved, so the form that is counted is only metastable. ", "r²SCAN+rVV10": -0.055, "r²SCAN": -0.057, "PBEsol": -0.052, "LDA": -0.051, "HSE06": -0.059}, {"member": "ZrO₂", "note": "Deep in B the defect shifted 1 of the rows beside it by over a third of a reversal. In 2 of the 6 relaxed structures, which are marked below, a host atom lies over 1 Å from its place in the clean cell, so the defect has changed its form there. Any value that rests on them includes that change, which in so narrow a cell can take in a whole layer of oxygen. Such a layer can be half reversed, so the wall's stated distances are then only nominal, a lower form at one place may have been refused as another's, and one step's barrier isn't like for like with other defects'.", "r²SCAN+rVV10": -0.061, "r²SCAN": -0.064, "PBEsol": -0.057, "LDA": -0.054, "HSE06": -0.065}], "agreement": {"margin": 0.02, "all methods": {"on_each_member's_sign": {"agree": 3, "disagree": 0}, "on_each_pair's_order": {"agree": 0, "disagree": 0, "too_close_to_tell": 3}}, "r²SCAN against r²SCAN+rVV10": {"on_each_member's_sign": {"agree": 3, "disagree": 0}, "on_each_pair's_order": {"agree": 0, "disagree": 0, "too_close_to_tell": 3}, "mean_difference": -0.002, "mean_absolute_difference_as_percent_of_the_mean_size": 3.5, "mean_absolute_difference_in_changes_between_members_as_percent_of_their_mean_size": null}, "PBEsol against r²SCAN+rVV10": {"on_each_member's_sign": {"agree": 3, "disagree": 0}, "on_each_pair's_order": {"agree": 0, "disagree": 0, "too_close_to_tell": 3}, "mean_difference": 0.00333, "mean_absolute_difference_as_percent_of_the_mean_size": 5.8, "mean_absolute_difference_in_changes_between_members_as_percent_of_their_mean_size": null}, "LDA against r²SCAN+rVV10": {"on_each_member's_sign": {"agree": 3, "disagree": 0}, "on_each_pair's_order": {"agree": 0, "disagree": 0, "too_close_to_tell": 3}, "mean_difference": 0.005, "mean_absolute_difference_as_percent_of_the_mean_size": 8.7, "mean_absolute_difference_in_changes_between_members_as_percent_of_their_mean_size": null}, "HSE06 against r²SCAN+rVV10": {"on_each_member's_sign": {"agree": 3, "disagree": 0}, "on_each_pair's_order": {"agree": 0, "disagree": 0, "too_close_to_tell": 3}, "mean_difference": -0.00333, "mean_absolute_difference_as_percent_of_the_mean_size": 5.8, "mean_absolute_difference_in_changes_between_members_as_percent_of_their_mean_size": null}}}, {"quantity": "the barrier of the step through the defect, as the mean of its two directions, less the clean wall's, in eV", "methods_and_checks": ["Plane-wave PAW DFT at 0 K in the DFT code. The structures are r²SCAN+rVV10's, and the other methods are single points on those, scaled to their own lattices. These barriers are for a periodic cell, and none has been checked against a measurement. In AlN eight defects' effects on one changed by 100% of their mean size, on average, in a cell of twice the area."], "members": [{"member": "HfO₂", "note": "Deep in B the defect shifted 1 of the rows beside it by over a third of a reversal. In 2 of the 6 relaxed structures, which are marked below, a host atom lies over 1 Å from its place in the clean cell, so the defect has changed its form there. Any value that rests on them includes that change, which in so narrow a cell can take in a whole layer of oxygen. Such a layer can be half reversed, so the wall's stated distances are then only nominal, a lower form at one place may have been refused as another's, and one step's barrier isn't like for like with other defects'. Band 3 has more humps than its images resolve, so a lower form or path may have been missed. Switching carries one part of the defect along, and a wall that leaves it behind wasn't calculated.", "r²SCAN": 0.363, "PBEsol": 0.315, "LDA": 0.293, "HSE06": 0.368}, {"member": "Hf₀.₅Zr₀.₅O₂ (ordered, in planes that alternate along c)", "note": "Deep in B the defect shifted 1 of the rows beside it by over a third of a reversal. In 1 of the 9 states, which are marked below, the vacancy's layer has mostly reversed by the other route, which amounts to a hop with the wall a step from where it's said to be. Their energies include that hop, so no binding, barrier or difference between the domains is given that would rest on them. In 3 of the 6 relaxed structures, which are marked below, a host atom lies over 1 Å from its place in the clean cell, so the defect has changed its form there. Any value that rests on them includes that change, which in so narrow a cell can take in a whole layer of oxygen. Such a layer can be half reversed, so the wall's stated distances are then only nominal, a lower form at one place may have been refused as another's, and one step's barrier isn't like for like with other defects'. Deep in B the search also found a form that is 0.23 eV lower in r²SCAN+rVV10. It isn't counted, since an atom had hopped or too much of the host had moved, so the form that is counted is only metastable. Band 3 has more humps than its images resolve, so a lower form or path may have been missed. Band 3 has a well on its way. Between its images the highest climbs, upwards and downwards, are 0.89 and 0.94 eV in r²SCAN+rVV10, while the other values count only its top and its ends. Switching carries one part of the defect along, and a wall that leaves it behind wasn't calculated.", "r²SCAN": 0.473, "PBEsol": 0.439, "LDA": 0.493, "HSE06": 0.503}, {"member": "ZrO₂", "note": "Deep in B the defect shifted 1 of the rows beside it by over a third of a reversal. In 2 of the 6 relaxed structures, which are marked below, a host atom lies over 1 Å from its place in the clean cell, so the defect has changed its form there. Any value that rests on them includes that change, which in so narrow a cell can take in a whole layer of oxygen. Such a layer can be half reversed, so the wall's stated distances are then only nominal, a lower form at one place may have been refused as another's, and one step's barrier isn't like for like with other defects'. Band 3 has more humps than its images resolve, so a lower form or path may have been missed. Switching carries one part of the defect along, and a wall that leaves it behind wasn't calculated.", "r²SCAN": 0.43, "PBEsol": 0.384, "LDA": 0.373, "HSE06": 0.448}]}, {"quantity": "the highest climb to pass the defect, in the harder direction, less the clean wall's barrier, in eV", "methods_and_checks": ["Plane-wave PAW DFT at 0 K in the DFT code. The structures are r²SCAN+rVV10's, and the other methods are single points on those, scaled to their own lattices. These barriers are for a periodic cell, and none has been checked against a measurement. In AlN eight defects' effects on one changed by 100% of their mean size, on average, in a cell of twice the area."], "members": [{"member": "HfO₂", "note": "Deep in B the defect shifted 1 of the rows beside it by over a third of a reversal. In 2 of the 6 relaxed structures, which are marked below, a host atom lies over 1 Å from its place in the clean cell, so the defect has changed its form there. Any value that rests on them includes that change, which in so narrow a cell can take in a whole layer of oxygen. Such a layer can be half reversed, so the wall's stated distances are then only nominal, a lower form at one place may have been refused as another's, and one step's barrier isn't like for like with other defects'. Band 3 has more humps than its images resolve, so a lower form or path may have been missed. Switching carries one part of the defect along, and a wall that leaves it behind wasn't calculated.", "r²SCAN": 0.556, "PBEsol": 0.518, "LDA": 0.595, "HSE06": 0.583}, {"member": "ZrO₂", "note": "Deep in B the defect shifted 1 of the rows beside it by over a third of a reversal. In 2 of the 6 relaxed structures, which are marked below, a host atom lies over 1 Å from its place in the clean cell, so the defect has changed its form there. Any value that rests on them includes that change, which in so narrow a cell can take in a whole layer of oxygen. Such a layer can be half reversed, so the wall's stated distances are then only nominal, a lower form at one place may have been refused as another's, and one step's barrier isn't like for like with other defects'. Band 3 has more humps than its images resolve, so a lower form or path may have been missed. Switching carries one part of the defect along, and a wall that leaves it behind wasn't calculated.", "r²SCAN": 0.733, "PBEsol": 0.693, "LDA": 0.8, "HSE06": 0.752}]}]}